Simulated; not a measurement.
{"formula": "Mn4FeCo10Si5", "space_group": "R-3m", "property": "magnetocrystalline anisotropy and orbital moments", "method": {"name": "r²SCAN with spin–orbit coupling, in the projected form, by second variation, summed by tetrahedra", "program": "dft", "known_error": "On 20 ferromagnetic metals in our tests, given their measured structures and orders, it had the measured easy direction for 16 and the anisotropy constant within a factor of two for 10, but another order can reverse its sign. r²SCAN has no unique form for spins that can tilt. On 60 random magnets with small cells, in the DFT code but with smearing, older PAW data and coarser k-meshes, the spin–orbit part in its multicollinear form, which we trust less, differed from the projected form's by a median of 21%, and had the other sign for 6. In the projected form, second variation came within 10% of self-consistent runs for 56 of the 58 of those that had both."}, "notes": ["The anisotropy is for 0 K, and includes the dipolar energy. We haven't tested the orbital moments against measurements.", "An element's sites are numbered as they come in the structure.", "The remaining notes are on the crystal's structure and ground state.", "r²SCAN can give a metal moments that are too large, or that the real one lacks, and can choose the wrong order."], "caution": "Some of these results are doubtful; see the notes after them.", "values": {"anisotropy_constant_MJ_per_m3": -0.0009, "anisotropy_energy_meV_per_magnetic_atom": -0.0001, "easy_plane_at_right_angles_to": "c", "direction_is_clear_of_the_k_point_error": false, "spin_magnetisation_T": 1.39, "orbital_moments_μB": {"spins along c": {"Mn1": 0.015, "Mn2": 0.014, "Fe": 0.042, "Co1": 0.026, "Co2": 0.023, "Co3": 0.025, "Co4": 0.035, "Co5": 0.024, "Si3": -0.002}, "spins along a": {"Mn1": 0.015, "Mn2": 0.015, "Fe": 0.041, "Co1": 0.028, "Co2": 0.023, "Co3": 0.025, "Co4": 0.032, "Co5": 0.024, "Si3": -0.002}}}, "structure": {"cell": {"a": 3.951, "c": 48.388}, "sites": [["Mn", "6c", 0, 0, 0.2], ["Mn", "6c", 0, 0, 0.4], ["Fe", "3a", 0, 0, 0], ["Co", "6c", 0, 0, 0.0493], ["Co", "6c", 0, 0, 0.15], ["Co", "6c", 0, 0, 0.25], ["Co", "6c", 0, 0, 0.3493], ["Co", "6c", 0, 0, 0.45], ["Si", "3b", 0, 0, 0.5], ["Si", "6c", 0, 0, 0.1001], ["Si", "6c", 0, 0, 0.2993]], "relaxed_in": "r²SCAN", "starting_structure": "a guess, made by putting other elements into another crystal's structure, and relaxing or resizing it with learned potentials"}, "ground_state": {"method": "r²SCAN", "program": "dft", "energy_above_hull_meV_per_atom": 0, "magnetic_order": "ferromagnetic"}, "notes_on_the_results": {"notes": ["Spin–orbit coupling is added to the collinear state by second variation. In r²SCAN the spin moments within atomic spheres are Mn1 3.09, Mn2 3.16, Fe 2.99, Co1 1.21, Co2 1.09, Co3 1.13, Co4 1.34, Co5 1.11, Si1 −0.07, Si2 −0.06, Si3 −0.04 μB. The magnetic atoms are taken to be those of Mn1, Mn2, Fe, Co1, Co2, Co3, Co4 and Co5.", "The spins come out lying in the plane at right angles to c. Along c they cost 0.0001 meV per magnetic atom more, so K = −0.0009 MJ/m³, to within about 0.0071 from the k-points and how they are summed. K is too near its error, so which direction is easier isn't settled.", "In meV per magnetic atom, the energy along a less that along c is made of −0.0004 from spin–orbit coupling in second variation with smearing, +0.0003 from removing the smearing and +0.0000 from the dipolar fields between the atoms (without a sample's shape). Half the change in each element's spin–orbit energy is Mn −0.0006, Fe +0.0007, Co −0.0004, Si +0.0000. That splits what two elements cause together equally between them, and would add up to the first part if second order were exact. The shares leave out what removing the smearing adds, so they are at best a rough guide to which element causes the anisotropy.", "Orbital moments are means over a site's atoms, projected on orthogonalised (Löwdin) atomic orbitals, in second variation, and positive where parallel to the atom's spin.", "The anisotropy field 2|K|/M would be 0.0016 T, but no field, magnetic hardness or energy product is given as a value, since K's sign isn't settled.", "The dipolar part is summed over the spin density of the run without spin–orbit coupling. It leaves out each atom's field on itself, taking an atom to be all the points that lie nearest to it.", "In its projected form, r²SCAN sees the spin density only along the direction that is being tested, so a tilt of the spins away from that direction has no exchange field.", "The finest k-mesh has 1,600 points. The directions' energies are summed on it by tetrahedra, which have no smearing but converge more slowly with the k-mesh. The density, the spin and orbital moments and the elements' shares have a Gaussian smearing of 0.1 eV. The PAW data and the cutoff, of 561 eV, are the defaults of the DFT code."]}, "run_times": {"this_property": ["r²SCAN single point (20 atoms, 200 k-points, spin-polarised): 74 s on 8 vCPUs (Intel Xeon).", "NumPy and SciPy, dipolar sum over the spin density: 20 s on 8 vCPUs (Intel Xeon).", "r²SCAN single point with force-theorem magnetic anisotropy, continued from the converged state, 2 runs (20 atoms, 200 k-points, spin-polarised): 3.4 min and 12 min (1,600-point k-mesh for the non-self-consistent bands) on 8 vCPUs (Intel Xeon).", "Together these used 2.3 vCPU-hours."]}}